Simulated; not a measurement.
{"series": "Adsorption of O3 on hexagonal La₂O₃(0001)", "what_changes": "how the surface is ended", "about": "These values are gathered from the members' own records, and the series may have further members that aren't given here. A pair of members is compared in the methods that have both. The methods disagree on it if two put it in opposite orders, each by more than any stated margin, and it's otherwise too close to tell if one is within that margin. Signs are counted likewise. A percentage is null where the mean size is within the margin. Agreement between methods doesn't show that they're right.", "quantities": [{"quantity": "adsorption energy, in eV", "methods_and_checks": ["Plane-wave PAW DFT, with one adsorbate in a periodic slab's cell. A learned potential proposed the poses, r²SCAN+rVV10 relaxed the best, and the other functionals took its lowest structure, which they relaxed again on metals and left as it was elsewhere, so another form may be lower in them. Each value is for the lowest structure found in which the adsorbate stays whole, counted from the clean slab and the free adsorbate, and is negative for binding. A member that reacted in every start, or in effect in its lowest structure, is missing. Reactions weren't searched for and no barrier was calculated, so a member with no remark on a lower product may be only metastable too. Members can also differ in their cell, as each one's coverage shows, and unlike surfaces in their slab's thickness and in how fully they're ended."], "members": [{"member": "bare hexagonal La₂O₃(0001)", "note": "0.8 per nm²; O bonded to the surface's La at 2.71 Å", "r²SCAN+rVV10": -1.28, "rev-vdW-DF2": -0.92, "RPBE-D3": -0.53, "HSE06-D3": -1.05, "ωB97M-V": -0.95}, {"member": "fluorinated hexagonal La₂O₃(0001), with 15.0 F per nm²", "note": "0.8 per nm²; O bonded to the surface's La at 2.52 Å, with 1 La–F bond of the slab opened; counted from a metastable form of the clean slab; its class is unchecked against measurements", "r²SCAN+rVV10": -0.72, "rev-vdW-DF2": -0.34, "RPBE-D3": 0.0, "HSE06-D3": -0.32, "ωB97M-V": -0.45}, {"member": "hydroxylated hexagonal La₂O₃(0001), with 10.0 OH per nm²", "note": "0.8 per nm²; O bonded to the surface's La at 2.69 Å, hydrogen-bonded; counted from a metastable form of the clean slab; its class is unchecked against measurements", "r²SCAN+rVV10": -1.47, "rev-vdW-DF2": -1.05, "RPBE-D3": -0.65, "HSE06-D3": -1.23, "ωB97M-V": -1.29}], "agreement": {"margin": 0.05, "all methods": {"on_each_member's_sign": {"agree": 2, "disagree": 0, "too_close_to_tell": 1}, "on_each_pair's_order": {"agree": 3, "disagree": 0}}, "rev-vdW-DF2 against r²SCAN+rVV10": {"on_each_member's_sign": {"agree": 3, "disagree": 0}, "on_each_pair's_order": {"agree": 3, "disagree": 0}, "mean_difference": 0.387, "mean_absolute_difference_as_percent_of_the_mean_size": 33.4, "mean_absolute_difference_in_changes_between_members_as_percent_of_their_mean_size": 8.0}, "RPBE-D3 against r²SCAN+rVV10": {"on_each_member's_sign": {"agree": 2, "disagree": 0, "too_close_to_tell": 1}, "on_each_pair's_order": {"agree": 3, "disagree": 0}, "mean_difference": 0.763, "mean_absolute_difference_as_percent_of_the_mean_size": 66.0, "mean_absolute_difference_in_changes_between_members_as_percent_of_their_mean_size": 13.3}, "HSE06-D3 against r²SCAN+rVV10": {"on_each_member's_sign": {"agree": 3, "disagree": 0}, "on_each_pair's_order": {"agree": 3, "disagree": 0}, "mean_difference": 0.29, "mean_absolute_difference_as_percent_of_the_mean_size": 25.1, "mean_absolute_difference_in_changes_between_members_as_percent_of_their_mean_size": 22.7}, "ωB97M-V against r²SCAN+rVV10": {"on_each_member's_sign": {"agree": 3, "disagree": 0}, "on_each_pair's_order": {"agree": 3, "disagree": 0}, "mean_difference": 0.26, "mean_absolute_difference_as_percent_of_the_mean_size": 22.5, "mean_absolute_difference_in_changes_between_members_as_percent_of_their_mean_size": 20.0}}}]}